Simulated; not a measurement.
{"reaction": "NiCl2 + AlI3 → NiClI + AlClI2", "what": "Exchange of ligands in the gas: Cl on Ni changes places with I on the Al of AlI3.", "about": "One reaction of two uncharged molecules in the gas. The first is a precursor for atomic layer or chemical vapour deposition, a fragment of one or the product of its earlier exchanges, and the other a co-reactant, etchant, by-product or radical that it may meet. Such reactions run where doses overlap, and are only analogues of those on a surface. The reaction was listed by rule, so the same pair may react faster in another way, and its molecules may never have been made. Each is taken as a monomer, though some, such as BH3 and many of Al's, dimerise. Formulas show which atoms are joined, and no multiple bonds.", "method": {"program": "PySCF 2.15.1, in Gaussian basis sets with density fitting. Elements beyond Kr have scalar-relativistic core potentials, and lighter ones no relativity.", "search": "The learned potential OrbMol-v2 searched each molecule's shapes, conformers and spins. It sought the path from random guesses with the bonds half made, and by drawing the free molecules together, and followed each saddle down on both sides. Isomers of one complex are taken to interconvert freely.", "structures": "The lowest few forms of each molecule and the lowest path's saddles were relaxed in ωB97X-D3(BJ), in def2-TZVP with def2-SVP on C and H. So were that path's intermediates, and the reactants' complex and the deepest one where the potential binds them by over 34 kJ/mol, in one whole spin. That functional also gave the harmonic vibrations (by finite differences), the dipoles, the Mayer bond orders and the Hirshfeld charges, whose free atoms are spherical, spin-restricted Hartree–Fock ones. A structure that is marked as repeated is ωB97X-V's instead, as are its vibrations.", "energies": "Single points on those structures in def2-TZVPD, with no counterpoise correction. ωB97M-V is the main method, and each molecule has the spin that is lowest in it. Open shells are unrestricted, and so is a singlet saddle, pair's complex or molecule with a partly filled d shell, where ωB97X-D3(BJ) finds that lower. Those states were tested for stability only in that functional, from which the others start. The d⁰ molecules of Cr, Ru and Os were tested too, unless a doubt says otherwise, but are taken as open shells only where all four functionals prefer that by 8 kJ/mol or more, since exact exchange favours it. Other singlet molecules are restricted and untested. r²SCAN has no exact exchange, and usually puts barriers too low. Spin–orbit coupling is left out, but for the levels of free O, OH and halogen atoms, which are from separate first-order PBE0 runs in our DFT code.", "CCSD(T)": "On restricted Hartree–Fock orbitals with a frozen core, in def2-TZVPP, plus MP2's change on going to def2-QZVPP. It isn't extrapolated to a complete basis. Transition metals' outer s and p shells, and the d shells of Ga to Br and In to I, are correlated in these valence bases with no counterpoise correction, which overbinds their saddles and complexes (by up to 26 kJ/mol, or 39%, in a few tests in MP2).", "thermal_terms": "Ideal gases at 1 bar, of rigid rotors with unscaled harmonic vibrations, each in one conformer. The entropy of modes under about 100 cm⁻¹ is damped by Grimme's formula. All the methods share these terms.", "rates": "Transition-state theory from the free reactants over each saddle, with Eckart's tunnelling. That is in series with their meeting, as hard spheres 5 Å across, and with the products' parting, by detailed balance with such a meeting (or for a single product, with its falling apart at kT/h). They're forward rates, in the limit of high pressure, with any complex in a steady state. An error of 10 kJ/mol changes one eightfold at 300 °C. The shared entropies' error can be tenfold too, and isn't in the spread."}, "known_errors": ["Against measurements on small molecules, ωB97M-V missed three of our five marks. Its reaction enthalpies are off by 7 kJ/mol on average (8%) in 27 cases with no transition metal, which passed, and by 20 (24%) in 14 with one, which missed. Its 16 rates of abstraction are off threefold on average, which passed. Its 12 other rates are off twentyfold, and their changes between like cases by 106%, which missed. The worst are its only two of transition metals: Ti(NMe2)4 with NH3 is ten million times too slow, for no known reason, and Fe(CO)4 with H2, which changes spin, 20,000 times too fast. Its 20 activation energies are off by 7 kJ/mol (42%), which missed. In that order CCSD(T), which lacks that Ti case, is off by 6%, 16%, elevenfold, eightfold and 21%. Four more cases have no calculated rate. Nearly all the rates are of silanes and germanes, and none is of Mo, W, Ru, Rh or Ir, nor of an exchange between centres, a silylation, an addition to an oxo or a transfer of O.", "In 47 random cases with a rate, most of them small, a separate search from other random starts gave one over ten times higher in 1 (2%), by 300,000 times, and over ten times lower in 2.", "DFT refines only the potential's lowest saddle for a stage, unless that fails. "], "molecules": {"NiCl2": {"spin": "triplet", "reacting_bonds": ["Ni–Cl 2.07 Å, order 1.15"], "charges_e": ["Ni +0.41"], "dipole_D": 0.01, "symmetry_number": 2}, "AlI3": {"spin": "singlet", "reacting_bonds": ["Al–I 2.43 Å, order 1.29"], "charges_e": ["Al +0.35"], "dipole_D": 0.01, "symmetry_number": 6}, "NiClI": {"spin": "triplet", "reacting_bonds": ["Ni–I 2.37 Å, order 1.31"], "charges_e": ["Ni +0.34"], "dipole_D": 0.89, "symmetry_number": 1}, "AlClI2": {"spin": "singlet", "reacting_bonds": ["Al–Cl 2.07 Å, order 1.26"], "charges_e": ["Al +0.41"], "dipole_D": 0.55, "symmetry_number": 2}}, "reaction_enthalpy_at_298_K_kJ_mol": {"ωB97M-V": -27.5, "PW6B95-D3(BJ)": -28.5, "PBE0-D3(BJ)": -27.0, "r²SCAN-D4": -34.1, "CCSD(T)": -26.7, "range": "7.4 kJ/mol, 26% of their mean size", "signs": "agree"}, "of_which_zero_point_kJ_mol": 0.4, "reaction_entropy_at_298_K_J_mol_K": 16.3, "ωB97M-V_reaction_free_energy_at_1_bar_kJ_mol": {"100 °C": -33.7, "200 °C": -35.5, "300 °C": -37.3, "400 °C": -39.2}, "paths": [{"whole_spin": "triplet", "tries": 64, "path": "The lowest found. A lower one may exist.", "stages": [{"no_barrier": "On the potential the free reactants can fall together into an intermediate with both the old and the new bonds with no barrier. ωB97X-D3(BJ) single points at 24 places on that approach, from +4 to -219 kJ/mol over those molecules in their lowest spins, show none over 4 kJ/mol, though one between two of them wouldn't show, and that functional and basis tend to bind more than ωB97M-V does."}, {"no_barrier": "On the potential the free products can fall together into an intermediate with both the old and the new bonds with no barrier. ωB97X-D3(BJ) single points at 26 places on that approach, from +4 to -191 kJ/mol over those molecules in their lowest spins, show none over 4 kJ/mol, though one between two of them wouldn't show, and that functional and basis tend to bind more than ωB97M-V does."}]}], "rates": {"no_saddle": "The methods enter only by the reaction's free energy, so their agreement says nothing of the rate's error.", "°C": [100, 200, 300, 400], "log10_rate_constant_cm3_per_molecule_and_s": {"hard spheres": [-9.7, -9.6, -9.6, -9.5]}, "ωB97M-V_log10_chance_per_collision": [0.0, 0.0, 0.0, 0.0], "ωB97M-V_limited_at_300_°C_by": "the reactants' meeting, so this is only a ceiling, and the need to line up can make the real rate far lower"}, "doubts": ["Some of these results are doubtful; see the notes after them."], "notes_on_the_results": {"doubts": ["At 100 °C and 1 bar a complex's free energy in ωB97M-V is 106 kJ/mol under both the free reactants' and the products'. So once collisions have cooled it the pair can be held there, and the products may come far more slowly than this rate, which counts only free reactants."]}, "run_times": ["search over shapes, conformers and spins, with the learned potential OrbMol-v2, 4 runs (3 to 4 atoms): 12 to 14 s each on 4 vCPUs (AMD EPYC, Intel Xeon).", "ωB97X-D3(BJ) relaxations and vibrations, and single points in four functionals, in PySCF, 2 runs (3 atoms): 596 to 1,220 s each on 16 vCPUs (AMD EPYC).", "ωB97X-D3(BJ) relaxations and vibrations, and single points in four functionals, in PySCF, 2 runs (4 atoms): 91 to 127 s each on 8 vCPUs (AMD EPYC).", "search for a reaction's path, with the learned potential OrbMol-v2 (7 atoms): 133 s on 16 vCPUs (AMD EPYC).", "ωB97X-D3(BJ) single points along a path, in PySCF, 2 runs (7 atoms): 2,944 to 3,494 s each on 16 vCPUs (AMD EPYC, Intel Xeon).", "ωB97X-D3(BJ) relaxation of a complex, its vibrations, and single points in four functionals, in PySCF, 2 runs (7 atoms): 1,519 to 3,005 s each on 16 vCPUs (AMD EPYC).", "ωB97X-V relaxation of a complex, its vibrations, and single points in four functionals, in PySCF, 2 runs (7 atoms): 1,133 to 1,170 s each on 32 vCPUs (Intel Xeon).", "CCSD(T) in a triple-zeta basis, and MP2 in that and a quadruple-zeta one, in PySCF, 4 runs (3 to 4 atoms): 207 to 543 s each on 8 vCPUs (AMD EPYC)."]}